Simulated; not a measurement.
{"material": "P4₂/mnm RuO₂(100) on F-43m ZnS(110)", "family": "metals on semiconductors and insulators", "design": {"substrate": "ZnS", "film": "RuO2", "fit": 1}, "method": "One abrupt interface between two stoichiometric slabs in vacuum, at 0 K, with the film strained to the substrate. Indices are on the axes of each space group's standard setting. Each crystal was relaxed beforehand in r²SCAN+rVV10 in VASP. The learned potential PET-MAD ranked its faces and endings, and with D3 chose the arrangement, and but for magnetic metals and some other magnets set the film's thinning and inner displacements and each slab's far face, which DFT holds as they are. r²SCAN+rVV10 in our DFT code (PAW, 480 eV, dipole correction) relaxed up to 6 Å on each side of the interface, and the same atoms of each slab alone, for up to three pairs of endings. The values are those of the pair with the highest work of separation less the cost of its two cuts, which is the potential's less what the bare slabs gain in DFT. Band edges are those of the unstrained bulk crystals in HSE06, plus any spin–orbit shift from r²SCAN in VASP, lined up by the atoms' potentials in each slab's middle, and followed to the interface along any field there.", "check_against_measurements": {"summary": "The barriers were compared with published measurements on 249 pairs, whatever face was measured and with a pair's two barriers related by its measured gap, and were 0.45 eV off for electrons and 0.53 for holes (root mean square), with the largest misses on wide gaps. Their differences between two substrates under one metal beat predicting none, though for electrons only narrowly without the gaps of over 5 eV, but those between two metals on one substrate didn't: they were 0.44 eV off against 0.38, though 70% of those measured at 0.2 eV or more had the right sign. The works were compared with those of 62 pairs, mostly from liquid drops on ceramics or glass and then raised by 28% (the median by which the solid metals' calculated surface energies exceed their liquids' measured surface tensions), and were 0.76 J/m² too high on average, most of all on nitrides, SiC and diamond, and their differences were worse than predicting none (1.04 against 0.54 J/m²). The dipole is unchecked. Where two metals' barriers were calculated to differ by 0.65 eV or more, the measured difference was typically a third of that, so a ranking of metals is the calculation's, and may not hold in real contacts. The 25 electron barriers that were calculated at 0.6 eV or less, with 1.5 eV or more for holes, were 0.5 eV too low on average. About a fifth of the library was added after this comparison: most of its magnets, ordered alloys and semimetals, every crystal of over 24 atoms, and those with Pr, Nd or a noble gas. Eleven electron barriers with those metals, seven of them Cr's, were then 0.77 eV off, or 0.43 without Cr on BN, which was 2.2 eV too low. Three more were stopped unfinished.", "properties": {"electron barrier": {"bar": "missed, with an error in a change of substrate of 0.63 eV, against a bar of 0.40 and 1.31 for predicting no change", "least_change_taken_as_resolved": "0.65 eV"}, "hole barrier": {"bar": "missed, with an error in a change of substrate of 0.80 eV, against a bar of 0.40 and 1.71 for predicting no change", "least_change_taken_as_resolved": "0.8 eV"}}, "failed": {"a barrier's change between two metals on one substrate": "an error of 0.44 eV, against a bar of 0.40 and 0.38 for predicting no change", "work of separation": "an error in a change of 1.04 J/m², against a bar of 0.45 and 0.54 for predicting no change"}}, "known_limit": "Against measurements of liquid metals on crystals with a gap, this method's works of separation did worse than predicting no change. They are those of ideal, clean faces, and can be many times the measured ones, above all on diamond, SiC and nitrides. Our DFT code often warns that a k-mesh, which is shifted off Γ, lacks the crystal's symmetry. For 107 bulk crystals with that warning, the HSE06 gaps were within 0.1 eV of VASP's. Its effect on the slabs is untested.", "warnings": ["Nothing tests how far the two crystals would react in time, or whether this interface could be grown. Other faces, endings or oxygen contents can give very different values."], "substrate": {"formula": "ZnS", "space_group": "F-43m", "lattice_lengths_A": [5.37, 5.37, 5.37], "face": "(110)", "cells_in_the_ending": 1, "outer_planes_before_relaxing": "ZnS, ZnS at 1.9 Å", "on_the_relaxed_bare_face": "each element's outermost atom lies at a depth of 0.0 Å for S and 0.6 Å for Zn", "hse06_gap_eV": 3.4, "r2scan_rvv10_gap_without_spin_orbit_coupling_eV": 2.7, "spin_orbit_coupling_included": true, "bare_ionisation_energy_eV": 6.79, "bare_electron_affinity_eV": 3.39}, "film": {"formula": "RuO2", "space_group": "P4_2/mnm", "lattice_lengths_A": [4.469, 4.469, 3.11], "face": "(100)", "cells_in_the_ending": 1, "outer_planes_before_relaxing": "O, Ru at 0.9 Å, O at 1.7 Å, O at 2.2 Å", "on_the_relaxed_bare_face": "each element's outermost atom lies at a depth of 0.0 Å for O and 0.9 Å for Ru", "note": "The lattice lengths are the unstrained crystal's, and the bare levels the strained film's.", "bare_work_function_eV": 5.79}, "fit": "3 cells of RuO₂(100) on 2 of ZnS(110), with [01-1] along [001], in 40.8 Å² and 94 atoms; the film is strained by −0.3% and −1.9% in the plane and +1.6% along its normal", "values": {"electron_barrier_eV": 2.22, "hole_barrier_eV": 1.19, "work_of_separation_J_per_m2": 0.62, "shortest_distance_across_A": 1.97, "interface_dipole_eV": 0.18}, "standard_errors": {}, "definitions": {"electron_barrier_eV": "The substrate's conduction edge less the Fermi level.", "hole_barrier_eV": "The Fermi level less the substrate's valence edge.", "work_of_separation_J_per_m2": "The energy to part the interface into two relaxed slabs, with the film still strained.", "shortest_distance_across_A": "The shortest distance between an atom of the substrate and one of the film.", "interface_dipole_eV": "How far joining raises the film's levels against the substrate's, from where a common vacuum level puts them."}, "search": ["the learned potential PET-MAD, with D3's dispersion, relaxed 32 placings, and has a work of separation of 0.56 J/m² for this one", "ZnS ends, before relaxing and in one cell of its face, in ZnS, ZnS at 1.9 Å", "RuO₂ ends, before relaxing and in one cell of its face, in O, Ru at 0.9 Å, O at 1.7 Å, O at 2.2 Å"], "other_endings": [], "bonding": "shortest distance across 1.97 Å (O–Zn, the film's atom first); contacts within 1.17 times their covalent radii and 0.7 Å of both atoms' shortest: O–Zn 4.9 per nm² at 1.97–2.01 Å, Ru–S 4.9 per nm² at 2.41–2.73 Å", "structure": {"cell_A": [[0.0, 5.37, 0.0], [-7.595, 0.0, 0.0], [0.0, 0.0, 44.8]], "symbols": "Zn S Zn S Zn S Zn S Zn S Zn S Zn S Zn S Zn S Zn S Zn S Zn S Zn S Zn S Zn S Zn S Zn S Zn S Zn S Zn S O Ru O O Ru O O Ru O O Ru O O Ru O O Ru O O Ru O O Ru O O Ru O O Ru O O Ru O O Ru O O Ru O O Ru O O Ru O O Ru O O Ru O O Ru O", "substrate_atoms": 40, "positions_from_the_learned_potential_A": [[-1.9, 3.07, 7.1], [-0.0, 4.12, 6.54], [-3.8, 5.37, 8.48], [-1.9, 1.34, 8.58], [-1.9, 2.7, 10.49], [-3.8, 4.05, 10.44], [-0.0, 5.37, 12.36], [-1.9, 1.34, 12.36], [-1.9, 2.69, 14.26], [-0.0, 4.03, 14.26], [-3.8, 0.0, 16.15], [-1.9, 1.34, 16.15], [-1.9, 2.69, 18.05], [-3.8, 4.03, 18.05], [-3.75, 5.32, 19.98], [-1.93, 1.4, 19.99], [-1.84, 2.65, 22.04], [-3.82, 4.02, 21.94], [-4.02, 0.4, 23.48], [-1.69, 0.85, 23.52], [-5.7, 3.07, 7.1], [-3.8, 4.12, 6.54], [-7.59, 5.37, 8.48], [-5.7, 1.34, 8.58], [-5.7, 2.7, 10.49], [-7.59, 4.05, 10.44], [-3.8, 5.37, 12.36], [-5.7, 1.34, 12.36], [-5.7, 2.69, 14.26], [-3.8, 4.03, 14.26], [0.0, 0.0, 16.15], [-5.7, 1.34, 16.15], [-5.7, 2.69, 18.05], [0.0, 4.03, 18.05], [-0.05, 0.06, 19.91], [-5.67, 1.29, 19.91], [-5.72, 2.72, 21.72], [-7.59, 4.0, 21.72], [-7.19, 5.21, 23.62], [-5.94, 1.72, 23.74], [-1.05, 5.26, 38.26], [-1.98, 3.89, 37.34], [-0.15, 3.99, 36.5], [-2.69, 4.9, 35.93], [-1.93, 1.14, 35.07], [-1.17, 2.75, 34.2], [-1.17, 0.06, 33.65], [-1.93, 3.83, 32.79], [-0.18, 4.02, 31.91], [-2.7, 4.91, 31.39], [-1.94, 1.14, 30.52], [-1.18, 2.76, 29.68], [-1.17, 0.07, 29.1], [-1.93, 3.83, 28.23], [-0.13, 3.89, 27.42], [-2.65, 4.87, 26.77], [-1.89, 1.43, 25.81], [-1.26, 3.08, 25.15], [-3.58, 3.47, 38.26], [-4.51, 2.1, 37.34], [-2.68, 2.2, 36.5], [-5.22, 3.11, 35.93], [-4.46, 4.72, 35.07], [-3.7, 0.96, 34.2], [-3.7, 3.64, 33.65], [-4.47, 2.04, 32.79], [-2.71, 2.23, 31.91], [-5.24, 3.12, 31.39], [-4.47, 4.72, 30.52], [-3.71, 0.96, 29.68], [-3.71, 3.66, 29.09], [-4.46, 2.03, 28.25], [-2.64, 2.2, 27.47], [-5.2, 3.06, 26.77], [-4.47, 4.75, 26.12], [-3.69, 1.05, 25.35], [-6.12, 1.68, 38.26], [-7.04, 0.31, 37.34], [-5.21, 0.41, 36.5], [-0.16, 1.32, 35.93], [-6.99, 2.93, 35.07], [-6.23, 4.54, 34.2], [-6.23, 1.85, 33.65], [-7.0, 0.25, 32.79], [-5.24, 0.44, 31.91], [-0.17, 1.33, 31.39], [-7.0, 2.92, 30.52], [-6.24, 4.54, 29.67], [-6.25, 1.84, 29.09], [-7.01, 0.2, 28.23], [-5.23, 0.41, 27.44], [-0.13, 1.19, 26.73], [-7.06, 2.88, 25.91], [-6.22, 4.44, 25.13]], "relaxed_positions_A": [[-1.9, 3.07, 7.1], [-0.0, 4.12, 6.54], [-3.8, 5.37, 8.48], [-1.9, 1.34, 8.58], [-1.9, 2.7, 10.49], [-3.8, 4.05, 10.44], [0.0, 5.37, 12.36], [-1.9, 1.34, 12.36], [-1.9, 2.69, 14.26], [0.0, 4.03, 14.26], [-3.8, 0.0, 16.15], [-1.9, 1.34, 16.15], [-1.9, 2.69, 18.05], [-3.8, 4.03, 18.05], [-3.74, 5.33, 19.97], [-1.92, 1.4, 19.99], [-1.81, 2.68, 22.02], [-3.8, 4.02, 21.93], [-3.98, 0.43, 23.44], [-1.67, 0.89, 23.51], [-5.7, 3.07, 7.1], [-3.8, 4.12, 6.54], [-7.59, 5.37, 8.48], [-5.7, 1.34, 8.58], [-5.7, 2.7, 10.49], [-7.59, 4.05, 10.44], [-3.8, 5.37, 12.36], [-5.7, 1.34, 12.36], [-5.7, 2.69, 14.26], [-3.8, 4.03, 14.26], [0.0, 0.0, 16.15], [-5.7, 1.34, 16.15], [-5.7, 2.69, 18.05], [0.0, 4.03, 18.05], [-0.04, 0.07, 19.9], [-5.66, 1.3, 19.92], [-5.71, 2.72, 21.72], [-7.56, 4.02, 21.71], [-7.18, 5.21, 23.62], [-5.91, 1.72, 23.78], [-1.06, 5.25, 38.28], [-1.99, 3.87, 37.36], [-0.16, 3.97, 36.52], [-2.7, 4.88, 35.95], [-1.94, 1.12, 35.09], [-1.18, 2.73, 34.22], [-1.18, 0.05, 33.67], [-1.95, 3.82, 32.81], [-0.19, 4.0, 31.93], [-2.72, 4.9, 31.41], [-1.95, 1.13, 30.54], [-1.2, 2.75, 29.69], [-1.19, 0.05, 29.13], [-1.95, 3.81, 28.24], [-0.15, 3.9, 27.45], [-2.66, 4.86, 26.8], [-1.87, 1.39, 25.86], [-1.24, 3.08, 25.15], [-3.6, 3.46, 38.28], [-4.52, 2.08, 37.36], [-2.69, 2.18, 36.52], [-5.24, 3.09, 35.95], [-4.47, 4.7, 35.09], [-3.71, 0.94, 34.22], [-3.71, 3.63, 33.67], [-4.48, 2.02, 32.81], [-2.72, 2.21, 31.93], [-5.25, 3.11, 31.41], [-4.48, 4.72, 30.54], [-3.72, 0.96, 29.69], [-3.73, 3.65, 29.11], [-4.48, 2.02, 28.27], [-2.67, 2.19, 27.48], [-5.23, 3.06, 26.8], [-4.49, 4.76, 26.13], [-3.67, 0.99, 25.35], [-6.13, 1.67, 38.28], [-7.05, 0.29, 37.36], [-5.22, 0.39, 36.52], [-0.17, 1.3, 35.95], [-7.01, 2.91, 35.09], [-6.25, 4.52, 34.22], [-6.24, 1.84, 33.67], [-7.01, 0.23, 32.81], [-5.25, 0.42, 31.93], [-0.19, 1.32, 31.41], [-7.02, 2.92, 30.54], [-6.26, 4.53, 29.69], [-6.27, 1.84, 29.11], [-7.02, 0.18, 28.27], [-5.24, 0.4, 27.48], [-0.15, 1.18, 26.77], [-7.07, 2.87, 25.96], [-6.23, 4.45, 25.17]], "largest_force_eV_per_A": 0.036}, "run_times": ["structure search with the learned potential PET-MAD and D3 (94 atoms): 252 s on 16 vCPUs (AMD EPYC).", "r²SCAN+rVV10 potentials and edges of a bulk crystal in our DFT code (2 atoms): 4 s on 16 vCPUs (AMD EPYC).", "HSE06 band edges of a bulk crystal in our DFT code (2 atoms): 9 s on 16 vCPUs (Intel Xeon).", "r²SCAN+rVV10 relaxation of a slab in our DFT code, 3 runs (40 to 94 atoms): 16 to 95 s each on 16 vCPUs (AMD EPYC, Intel Xeon).", "r²SCAN+rVV10 single point of a slab in our DFT code, 3 runs (40 to 94 atoms): 23 to 101 s each on 16 vCPUs (AMD EPYC, Intel Xeon)."]}